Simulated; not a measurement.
{"title": "Diffusion of Be through CsCl-type RuSi, as an interstitial", "series": ["Be in silicides, between the sites", "Guests in CsCl-type RuSi, between the sites"], "method": "Plane-wave PAW DFT in our DFT code, in a neutral periodic cell of the ideal crystal, of fixed size, at 0 K, with no zero-point energy or spin–orbit coupling. The learned potential PET-OMat-S 1.0 proposed starting structures, and gives none of the values. r²SCAN relaxed them with quicker settings: a 2×2×2 k-mesh, a smearing of 0.2 eV, coarser grids, larger cores for a host's late metals, and plane waves that fade out around 390 eV. r²SCAN's energies are single points at those structures, on a 6×6×6 mesh (interpolated from a coarser one) with that cutoff at 450 eV and a search for lower electronic and magnetic states, and are extrapolated from a smearing of 0.1 eV to none. PBEsol, RPBE and optB86b-vdW gave single points on the coarse mesh, with spin only where r²SCAN has moments and with those structures stretched to each one's own lattice, and take r²SCAN's correction for the mesh.", "search": "The potential found 3 forms and tried 13 paths between them. r²SCAN then made 8 relaxations, screened the saddles that could matter by single points, and made 1 climbing-image elastic band, from bent starts. No saddle's vibrations were calculated. The search lets the guest push out a host atom that stays near, but adds no other defect to the ideal crystal. This is diffusion through the perfect lattice, while in a real film grain boundaries are often much faster.", "definitions": "The migration barrier is the highest saddle of the lowest path found on which the guest can travel without end, over the defect's lowest form. The highest saddle over the guest's own element is the solution energy plus the barrier. The guest comes from hexagonal close-packed Be. A relaxation volume is by how much the defect would swell a free crystal, and directions are on the conventional cell's three axes.", "known_errors": "Interstitials' barriers in compounds haven't been checked against measurements. In tests, a final mesh 1.6 times as dense moved 9 barriers by 0.01 eV on average (0.4% of their size, and 0.03 eV at most), and 21 vacancies' formation energies by 0.03 eV on average (1.4% of their size, and 0.13 eV at most). Cells of twice the size moved 14 barriers by 0.09 eV on average (3.0% of their size, and 0.39 eV at most), and 12 vacancies' formation energies by 0.07 eV on average (2.3% of their size, and 0.29 eV at most). VASP in our DFT code's place moved 7 barriers by 0.01 eV on average (0.3% of their size, and 0.02 eV at most), and 4 vacancies' formation energies by 0.01 eV on average (0.3% of their size, and 0.02 eV at most). The search can miss a lower path or form. Of 53 routes that a test searched again, twice as hard and with other potentials, 4 ended with a saddle or a resting form over 0.1 eV lower, and 2 with one that much higher, by up to 23% of the barrier. ", "host": {"name": "CsCl-type RuSi", "structure": "CsCl type", "space_group": "Pm-3m (221)", "r²SCAN lattice constants, Å": [2.914, 2.914, 2.914], "r²SCAN bulk modulus, GPa": 279, "supercell": "108 sites, at least 12.36 Å from their images", "formation energy, eV per atom": {"r²SCAN": -0.65, "PBEsol": -0.71, "RPBE": -0.6, "optB86b-vdW": -0.59}, "r²SCAN mean Bader charges, e": {"Ru": -0.78, "Si": 0.78}, "r²SCAN chemical potentials, in eV from the pure elements'": {"Si-rich": {"Ru": -1.3, "Si": 0.0}}}, "values": {"migration barrier, eV": {"r²SCAN": 0.87, "PBEsol": 0.97, "RPBE": 0.88, "optB86b-vdW": 0.94}, "solution energy, eV": {"r²SCAN": 4.02, "PBEsol": 3.86, "RPBE": 3.58, "optB86b-vdW": 3.61}, "highest saddle over the guest's own element, eV": {"r²SCAN": 4.89, "PBEsol": 4.83, "RPBE": 4.46, "optB86b-vdW": 4.56}, "directions": "That barrier is for travel in all three dimensions.", "agreement": "r²SCAN, PBEsol, RPBE and optB86b-vdW put the migration barrier from 0.87 to 0.97 eV, a spread of 11% of r²SCAN's value."}, "rates": {"about": "Each is log₁₀ of a rate in s⁻¹, as ν exp(−E/kT) with that functional's energy. ν is 11 THz, the frequency in a sine-shaped well of the limiting hop's r²SCAN height, length and mass. That leaves out the entropy and the number of equivalent hops, which can add two or more decades, and an error of 0.1 eV is 0.75 decades at 400 °C.", "one interstitial's passages over the highest saddle": {"100 °C": {"r²SCAN": 1.2, "PBEsol": -0.0, "RPBE": 1.1, "optB86b-vdW": 0.3}, "400 °C": {"r²SCAN": 6.5, "PBEsol": 5.8, "RPBE": 6.4, "optB86b-vdW": 6.0}, "800 °C": {"r²SCAN": 8.9, "PBEsol": 8.5, "RPBE": 8.9, "optB86b-vdW": 8.6}}}, "the lowest form, in r²SCAN": {"form": "The guest lies off the sites, 1.46 Å from the nearest.", "guest's nearest atoms' distances, Å": {"Si": [1.93, 1.93], "Ru": [2.15, 2.15, 2.15, 2.15]}, "guest's Bader charge, e": 1.39, "guest's Bader volume, Å³": 1.9, "guest's moment, μB": 0.0, "relaxation volume, Å³": 13.2, "atoms around the guest (x y z from it, Å)": "Si 0.00 0.00 -1.93; Si 0.00 0.00 1.93; Ru 1.52 -1.52 0.00; Ru -1.52 -1.52 0.00; Ru 1.52 1.52 0.00; Ru -1.52 1.52 0.00; Si 0.00 -2.92 -1.46; Si 2.92 0.00 -1.46; Si -2.92 0.00 -1.46; Si 0.00 2.92 -1.46; Si 0.00 -2.92 1.46; Si 2.92 0.00 1.46; Si -2.92 0.00 1.46; Si 0.00 2.92 1.46"}, "the highest saddle, in r²SCAN": {"on a hop in which": "the guest moves 2.06 Å", "guest's nearest atoms' distances, Å": {"Si": [1.97, 2.22, 2.22, 2.49], "Ru": [2.0, 2.0]}, "guest's Bader charge, e": 1.52, "guest's Bader volume, Å³": 1.7, "guest's moment, μB": 0.0, "relaxation volume, Å³": 14.5, "atoms around the guest (x y z from it, Å)": "Si 0.00 -1.39 1.39; Ru 1.85 0.54 -0.53; Ru -1.86 0.53 -0.53; Si 0.00 -0.99 -1.98; Si 0.00 1.99 0.98; Si 0.00 1.76 -1.76; Ru 1.47 -2.40 -0.41; Ru -1.47 -2.40 -0.41; Ru 1.47 0.42 2.41; Ru -1.47 0.42 2.41; Si 2.99 -1.00 1.01; Si -3.00 -1.00 1.01"}, "path": {"about": "Energies here are r²SCAN's with the quicker settings, over form A, which is the lowest with the final ones. These hops can be repeated without end, and each round advances the guest by 1.68 Å along [1 1 1] on average.", "forms": {"A": {"energy, eV": 0.0, "form": "The guest lies off the sites, 1.46 Å from the nearest."}}, "hops": [{"from": "A", "to": "A", "in which": "the guest moves 2.06 Å", "top, eV": 0.88}]}, "run_times": ["r²SCAN relaxation of the perfect supercell, in our DFT code (108 atoms): 90 s on 16 vCPUs (Intel Xeon).", "r²SCAN single points at the full cutoff, on the fine mesh with a search for lower electronic states, and on the coarse mesh, in our DFT code, 3 runs (108 to 109 atoms): 39 to 42 s each on one H100.", "single points in PBEsol, RPBE, optB86b-vdW, in our DFT code, 2 runs (108 to 109 atoms): 11 to 13 s each on one H100.", "relaxations of a reference crystal or molecule in each functional, in our DFT code, 8 runs (2 to 8 atoms): 6 to 18 s each on 8 vCPUs (AMD EPYC, Intel Xeon).", "a search for forms and paths with the learned potential PET-OMat-S 1.0, which only proposes structures (109 atoms): 358 s on 8 vCPUs (Intel Xeon).", "a stretch of the search for the lowest path, which is many r²SCAN relaxations and elastic bands, in our DFT code (109 atoms): 58 s on one H100."]}